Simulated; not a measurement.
{"series": "The cleavage of fcc Pt on (1 1 1), with guests on Pt sites, 1 in 4 cells", "what_changes": "the guest", "about": "These values are gathered from the members' own records, and the series may have further members that aren't given here. A pair of members is compared in the methods that have both. The methods disagree on it if two put it in opposite orders, each by more than any stated margin, and it's otherwise too close to tell if one is within that margin. Signs are counted likewise. A percentage is null where the mean size is within the margin. Agreement between methods doesn't show that they're right.", "quantities": [{"quantity": "the change in the relaxed work of separation, in eV for each guest", "methods_and_checks": ["The work of separation is the energy to part the crystal at a cut, per unit area, and so is the sum of the two new faces' energies. The rigid one moves the two sides apart with no atom relaxed, and the traction is its slope with the opening. The relaxed work's change for each guest is the guest's energy on the new face less that in the crystal, which is the segregation energy in Rice and Wang's theory of embrittlement. A negative one weakens the crystal. The number of guests is fixed, as in a fast fracture, and every cell is neutral. r²SCAN relaxed a member in VASP 6.6.1 (a patched build), and any other functional is a single point on its structures, strained to its own lattice but for HSE06 and r²SCAN+rVV10. On the cases calculated so far, the main method missed its check against published measurements, most of them taken from abstracts or at second hand: against solutes' measured enthalpies of segregation to elements' surfaces, the sign was right in 63 of 69. The size was off by 85% (0.33 eV) at the median of 30, and typically 1.7 times the measured one, and the order was right in 87% of the pairs whose measurements differ by over 30%."], "members": [{"member": "Si", "note": "r²SCAN gives the unstrained Pt moments of up to 0.41 μB, which lower it by 3 meV an atom. It isn't a ferromagnet, so that was taken as the functional's error, and its own atoms were given no moments.", "r2SCAN": -0.66, "PBEsol": -0.73, "RPBE": -0.56, "r2SCAN+rVV10": -0.77}, {"member": "Cu", "note": "r²SCAN gives the unstrained Pt moments of up to 0.41 μB, which lower it by 3 meV an atom. It isn't a ferromagnet, so that was taken as the functional's error, and its own atoms were given no moments.", "r2SCAN": 0.43, "PBEsol": 0.37, "RPBE": 0.34, "r2SCAN+rVV10": 0.38}, {"member": "Ru", "note": "r²SCAN gives the unstrained Pt moments of up to 0.41 μB, which lower it by 3 meV an atom. It isn't a ferromagnet, so that was taken as the functional's error, and its own atoms were given no moments.", "r2SCAN": 0.51, "PBEsol": 0.51, "RPBE": 0.5, "r2SCAN+rVV10": 0.5}], "agreement": {"margin": 0.03, "all methods": {"on_each_member's_sign": {"agree": 3, "disagree": 0}, "on_each_pair's_order": {"agree": 3, "disagree": 0}}, "PBEsol against r2SCAN": {"on_each_member's_sign": {"agree": 3, "disagree": 0}, "on_each_pair's_order": {"agree": 3, "disagree": 0}, "mean_difference": -0.0433, "mean_absolute_difference_as_percent_of_the_mean_size": 8.1, "mean_absolute_difference_in_changes_between_members_as_percent_of_their_mean_size": 6.0}, "RPBE against r2SCAN": {"on_each_member's_sign": {"agree": 3, "disagree": 0}, "on_each_pair's_order": {"agree": 3, "disagree": 0}, "mean_difference": 0.0, "mean_absolute_difference_as_percent_of_the_mean_size": 12.5, "mean_absolute_difference_in_changes_between_members_as_percent_of_their_mean_size": 16.2}, "r2SCAN+rVV10 against r2SCAN": {"on_each_member's_sign": {"agree": 3, "disagree": 0}, "on_each_pair's_order": {"agree": 3, "disagree": 0}, "mean_difference": -0.0567, "mean_absolute_difference_as_percent_of_the_mean_size": 10.6, "mean_absolute_difference_in_changes_between_members_as_percent_of_their_mean_size": 8.5}}}, {"quantity": "the change in the peak of the rigid traction, in per cent", "methods_and_checks": ["The work of separation is the energy to part the crystal at a cut, per unit area, and so is the sum of the two new faces' energies. The rigid one moves the two sides apart with no atom relaxed, and the traction is its slope with the opening. The relaxed work's change for each guest is the guest's energy on the new face less that in the crystal, which is the segregation energy in Rice and Wang's theory of embrittlement. A negative one weakens the crystal. The number of guests is fixed, as in a fast fracture, and every cell is neutral. r²SCAN relaxed a member in VASP 6.6.1 (a patched build), and any other functional is a single point on its structures, strained to its own lattice but for HSE06 and r²SCAN+rVV10. On the cases calculated so far, the main method missed its check against published measurements, most of them taken from abstracts or at second hand: against solutes' measured enthalpies of segregation to elements' surfaces, the sign was right in 63 of 69. The size was off by 85% (0.33 eV) at the median of 30, and typically 1.7 times the measured one, and the order was right in 87% of the pairs whose measurements differ by over 30%."], "members": [{"member": "Si", "note": "r²SCAN gives the unstrained Pt moments of up to 0.41 μB, which lower it by 3 meV an atom. It isn't a ferromagnet, so that was taken as the functional's error, and its own atoms were given no moments.", "r2SCAN": 4.0, "PBEsol": 0.3, "RPBE": 4.7, "r2SCAN+rVV10": 2.6}, {"member": "Cu", "note": "r²SCAN gives the unstrained Pt moments of up to 0.41 μB, which lower it by 3 meV an atom. It isn't a ferromagnet, so that was taken as the functional's error, and its own atoms were given no moments.", "r2SCAN": 5.8, "PBEsol": 3.6, "RPBE": 4.2, "r2SCAN+rVV10": 5.1}, {"member": "Ru", "note": "r²SCAN gives the unstrained Pt moments of up to 0.41 μB, which lower it by 3 meV an atom. It isn't a ferromagnet, so that was taken as the functional's error, and its own atoms were given no moments.", "r2SCAN": 10.2, "PBEsol": 8.4, "RPBE": 10.4, "r2SCAN+rVV10": 9.2}], "agreement": {"margin": 1.0, "all methods": {"on_each_member's_sign": {"agree": 2, "disagree": 0, "too_close_to_tell": 1}, "on_each_pair's_order": {"agree": 2, "disagree": 0, "too_close_to_tell": 1}}, "PBEsol against r2SCAN": {"on_each_member's_sign": {"agree": 2, "disagree": 0, "too_close_to_tell": 1}, "on_each_pair's_order": {"agree": 3, "disagree": 0}, "mean_difference": -2.57, "mean_absolute_difference_as_percent_of_the_mean_size": 38.5, "mean_absolute_difference_in_changes_between_members_as_percent_of_their_mean_size": 30.6}, "RPBE against r2SCAN": {"on_each_member's_sign": {"agree": 3, "disagree": 0}, "on_each_pair's_order": {"agree": 2, "disagree": 0, "too_close_to_tell": 1}, "mean_difference": -0.233, "mean_absolute_difference_as_percent_of_the_mean_size": 12.5, "mean_absolute_difference_in_changes_between_members_as_percent_of_their_mean_size": 37.1}, "r2SCAN+rVV10 against r2SCAN": {"on_each_member's_sign": {"agree": 3, "disagree": 0}, "on_each_pair's_order": {"agree": 3, "disagree": 0}, "mean_difference": -1.03, "mean_absolute_difference_as_percent_of_the_mean_size": 15.5, "mean_absolute_difference_in_changes_between_members_as_percent_of_their_mean_size": 11.3}}}]}